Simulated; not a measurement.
{"formula": "YNi4Cu", "space_group": "P-6m2", "property": "Bader charges", "method": {"name": "r²SCAN, with Bader's analysis of the density", "program": "our DFT code", "known_error": "In our tests on over 100 crystals, our DFT code's and VASP's mean charges of an element differed by 0.01 e in the median, and by about 0.3 e at most, in perchlorates, where our DFT code's match a calculation with all the electrons."}, "notes": ["A Bader charge is not an oxidation state: in a salt it's usually smaller, and in an alloy it also counts how the atoms share the space.", "Our own script averages the atoms' charges, and gives any maximum of the density on a bond between two like atoms of a non-metal or metalloid to those atoms.", "Electrons between the atoms, as in an electride, count as an atom's unless the density has a maximum there."], "caution": "The crystal's structure or ground state is in some doubt; see the notes after the results.", "structure": {"cell": {"a": 4.875, "c": 3.919}, "sites": [["Y", "1a", 0, 0, 0], ["Ni", "1c", "1/3", "2/3", 0], ["Ni", "3k", 0.4994, 0.5006, 0.5], ["Cu", "1e", "2/3", "1/3", 0]], "relaxed_in": "r²SCAN", "starting_structure": "a guess, made by putting other elements into another crystal's structure, and relaxing or resizing it with learned potentials"}, "values": {"mean_charges_e": {"Y": 1.74, "Ni": -0.36, "Cu": -0.29}, "mean_basin_volumes_Å3": {"Y": 14.2, "Ni": 13.5, "Cu": 12.6}}, "ground_state": {"method": "r²SCAN", "program": "our DFT code", "energy_above_hull_meV_per_atom": 2, "magnetic_order": "ferromagnetic"}, "notes_on_the_results": {"notes": ["The remaining notes are on the crystal's structure and ground state.", "DFT often gives a metal weak moments that the real one lacks, so this one's may not be real."]}, "run_times": {"this_property": ["Our DFT code, r²SCAN single point with Bader charges (6 atoms, 1,300 k-points, spin-polarised): 85 s on 4 vCPUs (AMD EPYC)."]}}